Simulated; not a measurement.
{"series": "Thermal ALD on Cu(111) with AlH3(N(CH3)3)", "what_changes": "the metal's precursor", "about": "These values are gathered from the members' own records, and the series may have further members that aren't given here. A pair of members is compared in the methods that have both. The methods disagree on it if two put it in opposite orders, each by more than any stated margin, and it's otherwise too close to tell if one is within that margin. Signs are counted likewise. A percentage is null where the mean size is within the margin. Agreement between methods doesn't show that they're right.", "quantities": [{"quantity": "the lowest temperature at which the precursor by itself goes on depositing its metal, or a carbide, nitride, oxide or phosphide of it, in K", "methods_and_checks": ["Our own mean-field simulations of thermal ALD on one face of the film, every 25 °C from 50 to 650 °C, with rate constants from plane-wave DFT: rev-vdW-DF2's structures and vibrations, and each functional's single points. Doses are 10 Pa of the precursor for 2 s and 100 Pa of each co-reactant for 10 s. optB88-vdW is close kin to rev-vdW-DF2, and RPBE has no dispersion, which can give a molecule a false barrier to landing. The model has only the film's own surface and buries free carbon only where a quantity says so, so it can miss the decomposition that ends a real window. It assumes that by-products never return, so that an uphill cycle can run, that a dose of Si or B limits itself, and that just one layer of a compound film can react in a cycle, and mixes freely. It also assumes that H and a co-reactant's own species don't crowd the precursor's, though in DFT's layers they do. Many windows rest on that, so a note gives rev-vdW-DF2's value with shared crowding where it differs. Each cycle has its own list of steps, whose choice can change a carbon-bearing precursor's growth hundreds of times, and decide whether there is any. A full layer can jam, since a step's products need their whole size in it, which can give a false lack of growth. Growth can be very sensitive to those sizes: making one residue 7% smaller cut one cycle's a hundredfold, and giving fragments that differ only in H their own sizes, in place of one, moved some onsets by over 200 K, in several functionals alike. Growth counts as the film's where it's near its composition, the precursor doesn't go on depositing with its residues, and no one foreign solid stays favoured, with over one atom a nm² of its foreign elements on the face, through all the doses (in unlimited growth, the precursor's) of the last cycle, or of most of the last ones where they swing. One usually is after some dose, so a real film may be impure. Growth doesn't count as self-limited where a longer dose of the precursor, or of a co-reactant with Al or Zn, was found to raise the deposit steeply, to several layers. All four functionals put every checked deposition from a halide, a carbonyl or RuO4 too far uphill, by about half of its enthalpy's mean size, so a lack of growth, or etching, may be false even where they agree. This model missed our pass mark against published processes (70% of each outcome right, and temperatures within 50 K, better than guessing their median and 75% in order). So did an earlier version, whose cases guided its changes. It ran at its own doses, on flat faces, and is fitted to no case, but wasn't built blind to any. Growth counted, self-limited or not, at any temperature that the paper tried, unless one foreign solid stayed favoured. The figures are rev-vdW-DF2's. Its new cases are too few for a pass. Of 6 processes that grew the metal, it grew it in 3, but all of those are just old cases with one more dose. In 6 that grew an oxide or a nitride, it grew no metal, but nothing else either. For 7 precursors, its temperatures of decomposition were a mean 219 K from the published ones (42% of the absolute temperature; +162 K with its sign), or 120 K (23%; +40 K) if their carbon can become graphite, against 85 K for guessing their median. Many of the published ones are only upper bounds, and one is disputed. On the old cases, which are no test of the changes, it grew the metal in 19 of the 24 that did (RPBE in 4, and rev-vdW-DF2 in 2 if every adsorbate crowds every other), and wrongly in 3 of the 11 that didn't. It was off by 78 K (16%; +58 K) in 18 lowest reported temperatures of growth, against 47 K for guessing, and by 267 K (50%; +255 K) in 8 of decomposition, or 126 K (24%; +37 K) with graphite, against 86 K. Temperatures outside 50 to 650 °C count as those ends, and without graphite 9 of the 15 precursors didn't decompose below 650 °C. Most of the processes that grew the metal burn the ligands of Ru, Rh or Ir, and none confirms the model's growth from a chloride, or of a silicide or an aluminide. The model also missed our pass mark on published processes for Co, Cu, Ni, Pt, W and four nitrides, with no silicide or aluminide among them. They were listed beforehand, but the model was then changed after runs on closely related cycles, and a few weren't calculated. In rev-vdW-DF2 it grew the metal in 13 of 15 that did (7 if every adsorbate crowds every other, and 4 in RPBE), though two of those were only a Cu precursor's own decomposition. The count stayed at 13 until more of nitrogen's steps were added, which made it 14, but that came after these results had been seen, so the gain is no test. It grew the metal in just 2 of 12 more that had been set aside as poorer tests. It grew a conducting nitride in 2 of 10 that did, and only from 450 °C. Of 28 that gave an oxide, another nitride or nothing, it wrongly grew the conductor in 11 (4 with that crowding), and nothing in 14. With O₂ or O₃ as the only co-reactant, all 12 processes of Co, Cu, Ni and W really gave oxides, but it gave the metal in 7. It was off by a mean 122 K (23% of the absolute temperature; +89 K with its sign) in 11 lowest reported temperatures of growth, most of all on the nitrides, against 79 K for guessing their median. In 11 temperatures of decomposition, many only bounds and none on Cu or Ni, it was off by 264 K (51%; +264 K), or 135 K (26%; +84 K) with graphite, against 66 K. Those figures count as 650 °C the 2 that didn't grow below that, and the 7 that didn't decompose (1 with graphite)."], "members": [{"member": "Cu(P(CH3)3)(acac)", "note": "No temperature can be given in RPBE. Perhaps lower in rev-vdW-DF2, r²SCAN+rVV10 and optB88-vdW. The precursor's carbon has no sink in the model's main runs, so any that stays shuts the face, and limits the growth by assumption. A lack of deposition by the precursor alone, or a window's upper end, is therefore no sign that it's stable. In the other limit, if its carbon can also become graphite with no barrier, which may be too easy, the precursor alone first goes on depositing at 50 °C in rev-vdW-DF2. Only bare C atoms and chains become graphite, so any other fragments can jam the face, and delay that by over 100 K.", "rev-vdW-DF2": 323.0, "r²SCAN+rVV10": 323.0, "optB88-vdW": 323.0}, {"member": "Cu(acac)2", "note": "No temperature can be given in RPBE. With shared crowding, none. As the precursor lands, a ligand already lets go of much of its hold on the metal, so its binding includes that, and its first barriers aren't those of the whole molecule. Whether a search finds such a form is partly chance, and can make similar precursors' binding differ by over 2 eV. The precursor's carbon has no sink in the model's main runs, so any that stays shuts the face, and limits the growth by assumption. A lack of deposition by the precursor alone, or a window's upper end, is therefore no sign that it's stable. In the other limit, if its carbon can also become graphite with no barrier, which may be too easy, the precursor alone first goes on depositing at 450 °C in rev-vdW-DF2. Only bare C atoms and chains become graphite, so any other fragments can jam the face, and delay that by over 100 K.", "rev-vdW-DF2": 923.0, "r²SCAN+rVV10": 923.0, "optB88-vdW": 923.0}, {"member": "Cu(dmap)2", "note": "No temperature can be given in RPBE. Perhaps lower in rev-vdW-DF2, r²SCAN+rVV10 and optB88-vdW. Published ALD with this precursor runs at 80 to 175 °C, so any deposition by itself there, and the unlimited growth that follows from it, are probably false. As the precursor lands, a ligand already lets go of much of its hold on the metal, so its binding includes that, and its first barriers aren't those of the whole molecule. Whether a search finds such a form is partly chance, and can make similar precursors' binding differ by over 2 eV. The precursor's carbon has no sink in the model's main runs, so any that stays shuts the face, and limits the growth by assumption. A lack of deposition by the precursor alone, or a window's upper end, is therefore no sign that it's stable. In the other limit, if its carbon can also become graphite with no barrier, which may be too easy, the precursor alone first goes on depositing at 50 °C in rev-vdW-DF2. Only bare C atoms and chains become graphite, so any other fragments can jam the face, and delay that by over 100 K.", "rev-vdW-DF2": 323.0, "r²SCAN+rVV10": 323.0, "optB88-vdW": 323.0}, {"member": "Cu(hfac)(cod)", "note": "No temperature can be given in RPBE. Perhaps lower in rev-vdW-DF2, r²SCAN+rVV10 and optB88-vdW. As the precursor lands, a ligand already lets go of much of its hold on the metal, so its binding includes that, and its first barriers aren't those of the whole molecule. Whether a search finds such a form is partly chance, and can make similar precursors' binding differ by over 2 eV. The precursor's carbon has no sink in the model's main runs, so any that stays shuts the face, and limits the growth by assumption. A lack of deposition by the precursor alone, or a window's upper end, is therefore no sign that it's stable. In the other limit, if its carbon can also become graphite with no barrier, which may be too easy, the precursor alone first goes on depositing at 50 °C in rev-vdW-DF2. Only bare C atoms and chains become graphite, so any other fragments can jam the face, and delay that by over 100 K.", "rev-vdW-DF2": 323.0, "r²SCAN+rVV10": 323.0, "optB88-vdW": 323.0}, {"member": "Cu(hfac)(vtms)", "note": "No temperature can be given in rev-vdW-DF2, r²SCAN+rVV10, optB88-vdW and RPBE. The precursor's carbon has no sink in the model's main runs, so any that stays shuts the face, and limits the growth by assumption. A lack of deposition by the precursor alone, or a window's upper end, is therefore no sign that it's stable. In the other limit, if its carbon can also become graphite with no barrier, which may be too easy, the precursor alone still stops up to 650 °C in rev-vdW-DF2. Other residues, or fragments that don't reach bare C, can still shut the face, so that is no sign of stability either."}, {"member": "Cu(hfac)2", "note": "No temperature can be given in rev-vdW-DF2, r²SCAN+rVV10, optB88-vdW and RPBE. As the precursor lands, a ligand already lets go of much of its hold on the metal, so its binding includes that, and its first barriers aren't those of the whole molecule. Whether a search finds such a form is partly chance, and can make similar precursors' binding differ by over 2 eV. The precursor's carbon has no sink in the model's main runs, so any that stays shuts the face, and limits the growth by assumption. A lack of deposition by the precursor alone, or a window's upper end, is therefore no sign that it's stable. In the other limit, if its carbon can also become graphite with no barrier, which may be too easy, the precursor alone still stops up to 650 °C in rev-vdW-DF2. Other residues, or fragments that don't reach bare C, can still shut the face, so that is no sign of stability either."}, {"member": "[Cu(Me-amd)]2", "note": "As the precursor lands, a ligand already lets go of much of its hold on the metal, so its binding includes that, and its first barriers aren't those of the whole molecule. Whether a search finds such a form is partly chance, and can make similar precursors' binding differ by over 2 eV. The precursor's carbon has no sink in the model's main runs, so any that stays shuts the face, and limits the growth by assumption. A lack of deposition by the precursor alone, or a window's upper end, is therefore no sign that it's stable. In the other limit, if its carbon can also become graphite with no barrier, which may be too easy, the precursor alone first goes on depositing at 125 °C in rev-vdW-DF2. Only bare C atoms and chains become graphite, so any other fragments can jam the face, and delay that by over 100 K.", "rev-vdW-DF2": 398.0, "r²SCAN+rVV10": 348.0, "optB88-vdW": 398.0, "RPBE": 698.0}, {"member": "[Cu(iPr-amd)]2", "note": "No temperature can be given in RPBE. Perhaps lower in rev-vdW-DF2, r²SCAN+rVV10 and optB88-vdW. As the precursor lands, a ligand already lets go of much of its hold on the metal, so its binding includes that, and its first barriers aren't those of the whole molecule. Whether a search finds such a form is partly chance, and can make similar precursors' binding differ by over 2 eV. The precursor's carbon has no sink in the model's main runs, so any that stays shuts the face, and limits the growth by assumption. A lack of deposition by the precursor alone, or a window's upper end, is therefore no sign that it's stable. In the other limit, if its carbon can also become graphite with no barrier, which may be too easy, the precursor alone first goes on depositing at 50 °C in rev-vdW-DF2. Only bare C atoms and chains become graphite, so any other fragments can jam the face, and delay that by over 100 K.", "rev-vdW-DF2": 323.0, "r²SCAN+rVV10": 323.0, "optB88-vdW": 323.0}, {"member": "[CuCl]3", "note": "None up to 923 K in RPBE. For this halide the functionals may err downhill. rev-vdW-DF2's enthalpy of 1/4 [CuCl]4(g) → Cu(s) + 1/2 Cl2(g) at 25 °C is 0.72 eV, 28% under ωB97M-V's 1.00 (which uses the metal's measured sublimation), and optB88-vdW's is near it. So their growth, above all by the precursor alone, may be false or begin too cold. In rev-vdW-DF2 CuCl's dose is over 10,000 times its vapour pressure at 50 °C, so it would probably just condense there. The model doesn't let it, so any growth there may be false.", "rev-vdW-DF2": 773.0, "r²SCAN+rVV10": 798.0, "optB88-vdW": 798.0}, {"member": "[CuI]3", "note": "For this halide the functionals may err downhill. rev-vdW-DF2's enthalpy of 1/4 [CuI]4(g) → Cu(s) + 1/2 I2(g) at 25 °C is 0.16 eV, 62% under ωB97M-V's 0.42 (which uses the metal's measured sublimation), and optB88-vdW's is near it. So their growth, above all by the precursor alone, may be false or begin too cold. In rev-vdW-DF2 CuI's dose is over 10,000 times its vapour pressure at 50 to 175 °C, so it would probably just condense there. The model doesn't let it, so any growth there may be false.", "rev-vdW-DF2": 598.0, "r²SCAN+rVV10": 673.0, "optB88-vdW": 598.0, "RPBE": 548.0}], "agreement": {"margin": 25.0, "all methods but RPBE": {"on_each_member's_sign": {"agree": 8, "disagree": 0}, "on_each_pair's_order": {"agree": 18, "disagree": 0, "too_close_to_tell": 10}}, "all methods": {"on_each_member's_sign": {"agree": 8, "disagree": 0}, "on_each_pair's_order": {"agree": 17, "disagree": 1, "too_close_to_tell": 10}}, "r²SCAN+rVV10 against rev-vdW-DF2": {"on_each_member's_sign": {"agree": 8, "disagree": 0}, "on_each_pair's_order": {"agree": 18, "disagree": 0, "too_close_to_tell": 10}, "mean_difference": 6.25, "mean_absolute_difference_as_percent_of_the_mean_size": 3.8, "mean_absolute_difference_in_changes_between_members_as_percent_of_their_mean_size": 13.6}, "optB88-vdW against rev-vdW-DF2": {"on_each_member's_sign": {"agree": 8, "disagree": 0}, "on_each_pair's_order": {"agree": 22, "disagree": 0, "too_close_to_tell": 6}, "mean_difference": 3.12, "mean_absolute_difference_as_percent_of_the_mean_size": 0.6, "mean_absolute_difference_in_changes_between_members_as_percent_of_their_mean_size": 2.4}, "RPBE against rev-vdW-DF2": {"on_each_member's_sign": {"agree": 2, "disagree": 0}, "on_each_pair's_order": {"agree": 0, "disagree": 1}, "mean_difference": 125.0, "mean_absolute_difference_as_percent_of_the_mean_size": 35.1, "mean_absolute_difference_in_changes_between_members_as_percent_of_their_mean_size": 175.0}}}, {"quantity": "the lowest temperature at which one dose of the precursor by itself leaves a C atom a nm² in broken ligands, in K", "methods_and_checks": ["Our own mean-field simulations of thermal ALD on one face of the film, every 25 °C from 50 to 650 °C, with rate constants from plane-wave DFT: rev-vdW-DF2's structures and vibrations, and each functional's single points. Doses are 10 Pa of the precursor for 2 s and 100 Pa of each co-reactant for 10 s. optB88-vdW is close kin to rev-vdW-DF2, and RPBE has no dispersion, which can give a molecule a false barrier to landing. The model has only the film's own surface and buries free carbon only where a quantity says so, so it can miss the decomposition that ends a real window. It assumes that by-products never return, so that an uphill cycle can run, that a dose of Si or B limits itself, and that just one layer of a compound film can react in a cycle, and mixes freely. It also assumes that H and a co-reactant's own species don't crowd the precursor's, though in DFT's layers they do. Many windows rest on that, so a note gives rev-vdW-DF2's value with shared crowding where it differs. Each cycle has its own list of steps, whose choice can change a carbon-bearing precursor's growth hundreds of times, and decide whether there is any. A full layer can jam, since a step's products need their whole size in it, which can give a false lack of growth. Growth can be very sensitive to those sizes: making one residue 7% smaller cut one cycle's a hundredfold, and giving fragments that differ only in H their own sizes, in place of one, moved some onsets by over 200 K, in several functionals alike. Growth counts as the film's where it's near its composition, the precursor doesn't go on depositing with its residues, and no one foreign solid stays favoured, with over one atom a nm² of its foreign elements on the face, through all the doses (in unlimited growth, the precursor's) of the last cycle, or of most of the last ones where they swing. One usually is after some dose, so a real film may be impure. Growth doesn't count as self-limited where a longer dose of the precursor, or of a co-reactant with Al or Zn, was found to raise the deposit steeply, to several layers. All four functionals put every checked deposition from a halide, a carbonyl or RuO4 too far uphill, by about half of its enthalpy's mean size, so a lack of growth, or etching, may be false even where they agree. This model missed our pass mark against published processes (70% of each outcome right, and temperatures within 50 K, better than guessing their median and 75% in order). So did an earlier version, whose cases guided its changes. It ran at its own doses, on flat faces, and is fitted to no case, but wasn't built blind to any. Growth counted, self-limited or not, at any temperature that the paper tried, unless one foreign solid stayed favoured. The figures are rev-vdW-DF2's. Its new cases are too few for a pass. Of 6 processes that grew the metal, it grew it in 3, but all of those are just old cases with one more dose. In 6 that grew an oxide or a nitride, it grew no metal, but nothing else either. For 7 precursors, its temperatures of decomposition were a mean 219 K from the published ones (42% of the absolute temperature; +162 K with its sign), or 120 K (23%; +40 K) if their carbon can become graphite, against 85 K for guessing their median. Many of the published ones are only upper bounds, and one is disputed. On the old cases, which are no test of the changes, it grew the metal in 19 of the 24 that did (RPBE in 4, and rev-vdW-DF2 in 2 if every adsorbate crowds every other), and wrongly in 3 of the 11 that didn't. It was off by 78 K (16%; +58 K) in 18 lowest reported temperatures of growth, against 47 K for guessing, and by 267 K (50%; +255 K) in 8 of decomposition, or 126 K (24%; +37 K) with graphite, against 86 K. Temperatures outside 50 to 650 °C count as those ends, and without graphite 9 of the 15 precursors didn't decompose below 650 °C. Most of the processes that grew the metal burn the ligands of Ru, Rh or Ir, and none confirms the model's growth from a chloride, or of a silicide or an aluminide. The model also missed our pass mark on published processes for Co, Cu, Ni, Pt, W and four nitrides, with no silicide or aluminide among them. They were listed beforehand, but the model was then changed after runs on closely related cycles, and a few weren't calculated. In rev-vdW-DF2 it grew the metal in 13 of 15 that did (7 if every adsorbate crowds every other, and 4 in RPBE), though two of those were only a Cu precursor's own decomposition. The count stayed at 13 until more of nitrogen's steps were added, which made it 14, but that came after these results had been seen, so the gain is no test. It grew the metal in just 2 of 12 more that had been set aside as poorer tests. It grew a conducting nitride in 2 of 10 that did, and only from 450 °C. Of 28 that gave an oxide, another nitride or nothing, it wrongly grew the conductor in 11 (4 with that crowding), and nothing in 14. With O₂ or O₃ as the only co-reactant, all 12 processes of Co, Cu, Ni and W really gave oxides, but it gave the metal in 7. It was off by a mean 122 K (23% of the absolute temperature; +89 K with its sign) in 11 lowest reported temperatures of growth, most of all on the nitrides, against 79 K for guessing their median. In 11 temperatures of decomposition, many only bounds and none on Cu or Ni, it was off by 264 K (51%; +264 K), or 135 K (26%; +84 K) with graphite, against 66 K. Those figures count as 650 °C the 2 that didn't grow below that, and the 7 that didn't decompose (1 with graphite)."], "members": [{"member": "Cu(P(CH3)3)(acac)", "note": "None up to 923 K in RPBE. Perhaps lower in r²SCAN+rVV10. The precursor's carbon has no sink in the model's main runs, so any that stays shuts the face, and limits the growth by assumption. A lack of deposition by the precursor alone, or a window's upper end, is therefore no sign that it's stable. In the other limit, if its carbon can also become graphite with no barrier, which may be too easy, the precursor alone first goes on depositing at 50 °C in rev-vdW-DF2. Only bare C atoms and chains become graphite, so any other fragments can jam the face, and delay that by over 100 K.", "rev-vdW-DF2": 398.0, "r²SCAN+rVV10": 323.0, "optB88-vdW": 448.0}, {"member": "Cu(acac)2", "note": "None up to 923 K in RPBE. Perhaps lower in r²SCAN+rVV10. As the precursor lands, a ligand already lets go of much of its hold on the metal, so its binding includes that, and its first barriers aren't those of the whole molecule. Whether a search finds such a form is partly chance, and can make similar precursors' binding differ by over 2 eV. The precursor's carbon has no sink in the model's main runs, so any that stays shuts the face, and limits the growth by assumption. A lack of deposition by the precursor alone, or a window's upper end, is therefore no sign that it's stable. In the other limit, if its carbon can also become graphite with no barrier, which may be too easy, the precursor alone first goes on depositing at 450 °C in rev-vdW-DF2. Only bare C atoms and chains become graphite, so any other fragments can jam the face, and delay that by over 100 K.", "rev-vdW-DF2": 398.0, "r²SCAN+rVV10": 323.0, "optB88-vdW": 448.0}, {"member": "Cu(dmap)2", "note": "None up to 923 K in rev-vdW-DF2, optB88-vdW and RPBE. Published ALD with this precursor runs at 80 to 175 °C, so any deposition by itself there, and the unlimited growth that follows from it, are probably false. As the precursor lands, a ligand already lets go of much of its hold on the metal, so its binding includes that, and its first barriers aren't those of the whole molecule. Whether a search finds such a form is partly chance, and can make similar precursors' binding differ by over 2 eV. The precursor's carbon has no sink in the model's main runs, so any that stays shuts the face, and limits the growth by assumption. A lack of deposition by the precursor alone, or a window's upper end, is therefore no sign that it's stable. In the other limit, if its carbon can also become graphite with no barrier, which may be too easy, the precursor alone first goes on depositing at 50 °C in rev-vdW-DF2. Only bare C atoms and chains become graphite, so any other fragments can jam the face, and delay that by over 100 K.", "r²SCAN+rVV10": 698.0}, {"member": "Cu(hfac)(cod)", "note": "None up to 923 K in RPBE. As the precursor lands, a ligand already lets go of much of its hold on the metal, so its binding includes that, and its first barriers aren't those of the whole molecule. Whether a search finds such a form is partly chance, and can make similar precursors' binding differ by over 2 eV. The precursor's carbon has no sink in the model's main runs, so any that stays shuts the face, and limits the growth by assumption. A lack of deposition by the precursor alone, or a window's upper end, is therefore no sign that it's stable. In the other limit, if its carbon can also become graphite with no barrier, which may be too easy, the precursor alone first goes on depositing at 50 °C in rev-vdW-DF2. Only bare C atoms and chains become graphite, so any other fragments can jam the face, and delay that by over 100 K.", "rev-vdW-DF2": 373.0, "r²SCAN+rVV10": 348.0, "optB88-vdW": 398.0}, {"member": "Cu(hfac)(vtms)", "note": "None up to 923 K in RPBE. The precursor's carbon has no sink in the model's main runs, so any that stays shuts the face, and limits the growth by assumption. A lack of deposition by the precursor alone, or a window's upper end, is therefore no sign that it's stable. In the other limit, if its carbon can also become graphite with no barrier, which may be too easy, the precursor alone still stops up to 650 °C in rev-vdW-DF2. Other residues, or fragments that don't reach bare C, can still shut the face, so that is no sign of stability either.", "rev-vdW-DF2": 373.0, "r²SCAN+rVV10": 348.0, "optB88-vdW": 398.0}, {"member": "Cu(hfac)2", "note": "None up to 923 K in RPBE. As the precursor lands, a ligand already lets go of much of its hold on the metal, so its binding includes that, and its first barriers aren't those of the whole molecule. Whether a search finds such a form is partly chance, and can make similar precursors' binding differ by over 2 eV. The precursor's carbon has no sink in the model's main runs, so any that stays shuts the face, and limits the growth by assumption. A lack of deposition by the precursor alone, or a window's upper end, is therefore no sign that it's stable. In the other limit, if its carbon can also become graphite with no barrier, which may be too easy, the precursor alone still stops up to 650 °C in rev-vdW-DF2. Other residues, or fragments that don't reach bare C, can still shut the face, so that is no sign of stability either.", "rev-vdW-DF2": 373.0, "r²SCAN+rVV10": 373.0, "optB88-vdW": 398.0}, {"member": "[Cu(Me-amd)]2", "note": "None up to 923 K in RPBE. As the precursor lands, a ligand already lets go of much of its hold on the metal, so its binding includes that, and its first barriers aren't those of the whole molecule. Whether a search finds such a form is partly chance, and can make similar precursors' binding differ by over 2 eV. The precursor's carbon has no sink in the model's main runs, so any that stays shuts the face, and limits the growth by assumption. A lack of deposition by the precursor alone, or a window's upper end, is therefore no sign that it's stable. In the other limit, if its carbon can also become graphite with no barrier, which may be too easy, the precursor alone first goes on depositing at 125 °C in rev-vdW-DF2. Only bare C atoms and chains become graphite, so any other fragments can jam the face, and delay that by over 100 K.", "rev-vdW-DF2": 398.0, "r²SCAN+rVV10": 423.0, "optB88-vdW": 698.0}, {"member": "[Cu(iPr-amd)]2", "note": "Perhaps lower in rev-vdW-DF2 and r²SCAN+rVV10. As the precursor lands, a ligand already lets go of much of its hold on the metal, so its binding includes that, and its first barriers aren't those of the whole molecule. Whether a search finds such a form is partly chance, and can make similar precursors' binding differ by over 2 eV. The precursor's carbon has no sink in the model's main runs, so any that stays shuts the face, and limits the growth by assumption. A lack of deposition by the precursor alone, or a window's upper end, is therefore no sign that it's stable. In the other limit, if its carbon can also become graphite with no barrier, which may be too easy, the precursor alone first goes on depositing at 50 °C in rev-vdW-DF2. Only bare C atoms and chains become graphite, so any other fragments can jam the face, and delay that by over 100 K.", "rev-vdW-DF2": 323.0, "r²SCAN+rVV10": 323.0, "optB88-vdW": 348.0, "RPBE": 723.0}], "agreement": {"margin": 25.0, "all methods but RPBE": {"on_each_member's_sign": {"agree": 7, "disagree": 0}, "on_each_pair's_order": {"agree": 2, "disagree": 2, "too_close_to_tell": 17}}, "all methods": {"on_each_member's_sign": {"agree": 7, "disagree": 0}, "on_each_pair's_order": {"agree": 2, "disagree": 2, "too_close_to_tell": 17}}, "rev-vdW-DF2 against r²SCAN+rVV10": {"on_each_member's_sign": {"agree": 7, "disagree": 0}, "on_each_pair's_order": {"agree": 2, "disagree": 0, "too_close_to_tell": 19}, "mean_difference": 25.0, "mean_absolute_difference_as_percent_of_the_mean_size": 9.1, "mean_absolute_difference_in_changes_between_members_as_percent_of_their_mean_size": 111.8}, "optB88-vdW against r²SCAN+rVV10": {"on_each_member's_sign": {"agree": 7, "disagree": 0}, "on_each_pair's_order": {"agree": 7, "disagree": 2, "too_close_to_tell": 12}, "mean_difference": 96.4, "mean_absolute_difference_as_percent_of_the_mean_size": 27.4, "mean_absolute_difference_in_changes_between_members_as_percent_of_their_mean_size": 241.2}}}, {"quantity": "the lowest temperature at which the precursor by itself goes on depositing if its carbon can also become graphite with no barrier, in K", "methods_and_checks": ["Our own mean-field simulations of thermal ALD on one face of the film, every 25 °C from 50 to 650 °C, with rate constants from plane-wave DFT: rev-vdW-DF2's structures and vibrations, and each functional's single points. Doses are 10 Pa of the precursor for 2 s and 100 Pa of each co-reactant for 10 s. optB88-vdW is close kin to rev-vdW-DF2, and RPBE has no dispersion, which can give a molecule a false barrier to landing. The model has only the film's own surface and buries free carbon only where a quantity says so, so it can miss the decomposition that ends a real window. It assumes that by-products never return, so that an uphill cycle can run, that a dose of Si or B limits itself, and that just one layer of a compound film can react in a cycle, and mixes freely. It also assumes that H and a co-reactant's own species don't crowd the precursor's, though in DFT's layers they do. Many windows rest on that, so a note gives rev-vdW-DF2's value with shared crowding where it differs. Each cycle has its own list of steps, whose choice can change a carbon-bearing precursor's growth hundreds of times, and decide whether there is any. A full layer can jam, since a step's products need their whole size in it, which can give a false lack of growth. Growth can be very sensitive to those sizes: making one residue 7% smaller cut one cycle's a hundredfold, and giving fragments that differ only in H their own sizes, in place of one, moved some onsets by over 200 K, in several functionals alike. Growth counts as the film's where it's near its composition, the precursor doesn't go on depositing with its residues, and no one foreign solid stays favoured, with over one atom a nm² of its foreign elements on the face, through all the doses (in unlimited growth, the precursor's) of the last cycle, or of most of the last ones where they swing. One usually is after some dose, so a real film may be impure. Growth doesn't count as self-limited where a longer dose of the precursor, or of a co-reactant with Al or Zn, was found to raise the deposit steeply, to several layers. All four functionals put every checked deposition from a halide, a carbonyl or RuO4 too far uphill, by about half of its enthalpy's mean size, so a lack of growth, or etching, may be false even where they agree. This model missed our pass mark against published processes (70% of each outcome right, and temperatures within 50 K, better than guessing their median and 75% in order). So did an earlier version, whose cases guided its changes. It ran at its own doses, on flat faces, and is fitted to no case, but wasn't built blind to any. Growth counted, self-limited or not, at any temperature that the paper tried, unless one foreign solid stayed favoured. The figures are rev-vdW-DF2's. Its new cases are too few for a pass. Of 6 processes that grew the metal, it grew it in 3, but all of those are just old cases with one more dose. In 6 that grew an oxide or a nitride, it grew no metal, but nothing else either. For 7 precursors, its temperatures of decomposition were a mean 219 K from the published ones (42% of the absolute temperature; +162 K with its sign), or 120 K (23%; +40 K) if their carbon can become graphite, against 85 K for guessing their median. Many of the published ones are only upper bounds, and one is disputed. On the old cases, which are no test of the changes, it grew the metal in 19 of the 24 that did (RPBE in 4, and rev-vdW-DF2 in 2 if every adsorbate crowds every other), and wrongly in 3 of the 11 that didn't. It was off by 78 K (16%; +58 K) in 18 lowest reported temperatures of growth, against 47 K for guessing, and by 267 K (50%; +255 K) in 8 of decomposition, or 126 K (24%; +37 K) with graphite, against 86 K. Temperatures outside 50 to 650 °C count as those ends, and without graphite 9 of the 15 precursors didn't decompose below 650 °C. Most of the processes that grew the metal burn the ligands of Ru, Rh or Ir, and none confirms the model's growth from a chloride, or of a silicide or an aluminide. The model also missed our pass mark on published processes for Co, Cu, Ni, Pt, W and four nitrides, with no silicide or aluminide among them. They were listed beforehand, but the model was then changed after runs on closely related cycles, and a few weren't calculated. In rev-vdW-DF2 it grew the metal in 13 of 15 that did (7 if every adsorbate crowds every other, and 4 in RPBE), though two of those were only a Cu precursor's own decomposition. The count stayed at 13 until more of nitrogen's steps were added, which made it 14, but that came after these results had been seen, so the gain is no test. It grew the metal in just 2 of 12 more that had been set aside as poorer tests. It grew a conducting nitride in 2 of 10 that did, and only from 450 °C. Of 28 that gave an oxide, another nitride or nothing, it wrongly grew the conductor in 11 (4 with that crowding), and nothing in 14. With O₂ or O₃ as the only co-reactant, all 12 processes of Co, Cu, Ni and W really gave oxides, but it gave the metal in 7. It was off by a mean 122 K (23% of the absolute temperature; +89 K with its sign) in 11 lowest reported temperatures of growth, most of all on the nitrides, against 79 K for guessing their median. In 11 temperatures of decomposition, many only bounds and none on Cu or Ni, it was off by 264 K (51%; +264 K), or 135 K (26%; +84 K) with graphite, against 66 K. Those figures count as 650 °C the 2 that didn't grow below that, and the 7 that didn't decompose (1 with graphite)."], "members": [{"member": "Cu(P(CH3)3)(acac)", "note": "No temperature can be given in RPBE. Perhaps lower in rev-vdW-DF2, r²SCAN+rVV10 and optB88-vdW. The precursor's carbon has no sink in the model's main runs, so any that stays shuts the face, and limits the growth by assumption. A lack of deposition by the precursor alone, or a window's upper end, is therefore no sign that it's stable. In the other limit, if its carbon can also become graphite with no barrier, which may be too easy, the precursor alone first goes on depositing at 50 °C in rev-vdW-DF2. Only bare C atoms and chains become graphite, so any other fragments can jam the face, and delay that by over 100 K.", "rev-vdW-DF2": 323.0, "r²SCAN+rVV10": 323.0, "optB88-vdW": 323.0}, {"member": "Cu(acac)2", "note": "No temperature can be given in RPBE. With shared crowding, 748 K. As the precursor lands, a ligand already lets go of much of its hold on the metal, so its binding includes that, and its first barriers aren't those of the whole molecule. Whether a search finds such a form is partly chance, and can make similar precursors' binding differ by over 2 eV. The precursor's carbon has no sink in the model's main runs, so any that stays shuts the face, and limits the growth by assumption. A lack of deposition by the precursor alone, or a window's upper end, is therefore no sign that it's stable. In the other limit, if its carbon can also become graphite with no barrier, which may be too easy, the precursor alone first goes on depositing at 450 °C in rev-vdW-DF2. Only bare C atoms and chains become graphite, so any other fragments can jam the face, and delay that by over 100 K.", "rev-vdW-DF2": 723.0, "r²SCAN+rVV10": 723.0, "optB88-vdW": 723.0}, {"member": "Cu(dmap)2", "note": "No temperature can be given in RPBE. Perhaps lower in rev-vdW-DF2, r²SCAN+rVV10 and optB88-vdW. Published ALD with this precursor runs at 80 to 175 °C, so any deposition by itself there, and the unlimited growth that follows from it, are probably false. As the precursor lands, a ligand already lets go of much of its hold on the metal, so its binding includes that, and its first barriers aren't those of the whole molecule. Whether a search finds such a form is partly chance, and can make similar precursors' binding differ by over 2 eV. The precursor's carbon has no sink in the model's main runs, so any that stays shuts the face, and limits the growth by assumption. A lack of deposition by the precursor alone, or a window's upper end, is therefore no sign that it's stable. In the other limit, if its carbon can also become graphite with no barrier, which may be too easy, the precursor alone first goes on depositing at 50 °C in rev-vdW-DF2. Only bare C atoms and chains become graphite, so any other fragments can jam the face, and delay that by over 100 K.", "rev-vdW-DF2": 323.0, "r²SCAN+rVV10": 323.0, "optB88-vdW": 323.0}, {"member": "Cu(hfac)(cod)", "note": "No temperature can be given in RPBE. Perhaps lower in rev-vdW-DF2, r²SCAN+rVV10 and optB88-vdW. As the precursor lands, a ligand already lets go of much of its hold on the metal, so its binding includes that, and its first barriers aren't those of the whole molecule. Whether a search finds such a form is partly chance, and can make similar precursors' binding differ by over 2 eV. The precursor's carbon has no sink in the model's main runs, so any that stays shuts the face, and limits the growth by assumption. A lack of deposition by the precursor alone, or a window's upper end, is therefore no sign that it's stable. In the other limit, if its carbon can also become graphite with no barrier, which may be too easy, the precursor alone first goes on depositing at 50 °C in rev-vdW-DF2. Only bare C atoms and chains become graphite, so any other fragments can jam the face, and delay that by over 100 K.", "rev-vdW-DF2": 323.0, "r²SCAN+rVV10": 323.0, "optB88-vdW": 323.0}, {"member": "Cu(hfac)(vtms)", "note": "No temperature can be given in rev-vdW-DF2, r²SCAN+rVV10, optB88-vdW and RPBE. The precursor's carbon has no sink in the model's main runs, so any that stays shuts the face, and limits the growth by assumption. A lack of deposition by the precursor alone, or a window's upper end, is therefore no sign that it's stable. In the other limit, if its carbon can also become graphite with no barrier, which may be too easy, the precursor alone still stops up to 650 °C in rev-vdW-DF2. Other residues, or fragments that don't reach bare C, can still shut the face, so that is no sign of stability either."}, {"member": "Cu(hfac)2", "note": "No temperature can be given in rev-vdW-DF2, r²SCAN+rVV10, optB88-vdW and RPBE. As the precursor lands, a ligand already lets go of much of its hold on the metal, so its binding includes that, and its first barriers aren't those of the whole molecule. Whether a search finds such a form is partly chance, and can make similar precursors' binding differ by over 2 eV. The precursor's carbon has no sink in the model's main runs, so any that stays shuts the face, and limits the growth by assumption. A lack of deposition by the precursor alone, or a window's upper end, is therefore no sign that it's stable. In the other limit, if its carbon can also become graphite with no barrier, which may be too easy, the precursor alone still stops up to 650 °C in rev-vdW-DF2. Other residues, or fragments that don't reach bare C, can still shut the face, so that is no sign of stability either."}, {"member": "[Cu(Me-amd)]2", "note": "As the precursor lands, a ligand already lets go of much of its hold on the metal, so its binding includes that, and its first barriers aren't those of the whole molecule. Whether a search finds such a form is partly chance, and can make similar precursors' binding differ by over 2 eV. The precursor's carbon has no sink in the model's main runs, so any that stays shuts the face, and limits the growth by assumption. A lack of deposition by the precursor alone, or a window's upper end, is therefore no sign that it's stable. In the other limit, if its carbon can also become graphite with no barrier, which may be too easy, the precursor alone first goes on depositing at 125 °C in rev-vdW-DF2. Only bare C atoms and chains become graphite, so any other fragments can jam the face, and delay that by over 100 K.", "rev-vdW-DF2": 398.0, "r²SCAN+rVV10": 348.0, "optB88-vdW": 398.0, "RPBE": 698.0}, {"member": "[Cu(iPr-amd)]2", "note": "No temperature can be given in RPBE. Perhaps lower in rev-vdW-DF2, r²SCAN+rVV10 and optB88-vdW. As the precursor lands, a ligand already lets go of much of its hold on the metal, so its binding includes that, and its first barriers aren't those of the whole molecule. Whether a search finds such a form is partly chance, and can make similar precursors' binding differ by over 2 eV. The precursor's carbon has no sink in the model's main runs, so any that stays shuts the face, and limits the growth by assumption. A lack of deposition by the precursor alone, or a window's upper end, is therefore no sign that it's stable. In the other limit, if its carbon can also become graphite with no barrier, which may be too easy, the precursor alone first goes on depositing at 50 °C in rev-vdW-DF2. Only bare C atoms and chains become graphite, so any other fragments can jam the face, and delay that by over 100 K.", "rev-vdW-DF2": 323.0, "r²SCAN+rVV10": 323.0, "optB88-vdW": 323.0}], "agreement": {"margin": 25.0, "all methods but RPBE": {"on_each_member's_sign": {"agree": 6, "disagree": 0}, "on_each_pair's_order": {"agree": 5, "disagree": 0, "too_close_to_tell": 10}}, "all methods": {"on_each_member's_sign": {"agree": 6, "disagree": 0}, "on_each_pair's_order": {"agree": 5, "disagree": 0, "too_close_to_tell": 10}}, "r²SCAN+rVV10 against rev-vdW-DF2": {"on_each_member's_sign": {"agree": 6, "disagree": 0}, "on_each_pair's_order": {"agree": 5, "disagree": 0, "too_close_to_tell": 10}, "mean_difference": -8.33, "mean_absolute_difference_as_percent_of_the_mean_size": 2.1, "mean_absolute_difference_in_changes_between_members_as_percent_of_their_mean_size": 11.2}, "optB88-vdW against rev-vdW-DF2": {"on_each_member's_sign": {"agree": 6, "disagree": 0}, "on_each_pair's_order": {"agree": 9, "disagree": 0, "too_close_to_tell": 6}, "mean_difference": 0.0, "mean_absolute_difference_as_percent_of_the_mean_size": 0.0, "mean_absolute_difference_in_changes_between_members_as_percent_of_their_mean_size": 0.0}}}, {"quantity": "the width of the film's window of self-limited growth up to 400 °C, in K (25 for each temperature in it)", "methods_and_checks": ["Our own mean-field simulations of thermal ALD on one face of the film, every 25 °C from 50 to 650 °C, with rate constants from plane-wave DFT: rev-vdW-DF2's structures and vibrations, and each functional's single points. Doses are 10 Pa of the precursor for 2 s and 100 Pa of each co-reactant for 10 s. optB88-vdW is close kin to rev-vdW-DF2, and RPBE has no dispersion, which can give a molecule a false barrier to landing. The model has only the film's own surface and buries free carbon only where a quantity says so, so it can miss the decomposition that ends a real window. It assumes that by-products never return, so that an uphill cycle can run, that a dose of Si or B limits itself, and that just one layer of a compound film can react in a cycle, and mixes freely. It also assumes that H and a co-reactant's own species don't crowd the precursor's, though in DFT's layers they do. Many windows rest on that, so a note gives rev-vdW-DF2's value with shared crowding where it differs. Each cycle has its own list of steps, whose choice can change a carbon-bearing precursor's growth hundreds of times, and decide whether there is any. A full layer can jam, since a step's products need their whole size in it, which can give a false lack of growth. Growth can be very sensitive to those sizes: making one residue 7% smaller cut one cycle's a hundredfold, and giving fragments that differ only in H their own sizes, in place of one, moved some onsets by over 200 K, in several functionals alike. Growth counts as the film's where it's near its composition, the precursor doesn't go on depositing with its residues, and no one foreign solid stays favoured, with over one atom a nm² of its foreign elements on the face, through all the doses (in unlimited growth, the precursor's) of the last cycle, or of most of the last ones where they swing. One usually is after some dose, so a real film may be impure. Growth doesn't count as self-limited where a longer dose of the precursor, or of a co-reactant with Al or Zn, was found to raise the deposit steeply, to several layers. All four functionals put every checked deposition from a halide, a carbonyl or RuO4 too far uphill, by about half of its enthalpy's mean size, so a lack of growth, or etching, may be false even where they agree. This model missed our pass mark against published processes (70% of each outcome right, and temperatures within 50 K, better than guessing their median and 75% in order). So did an earlier version, whose cases guided its changes. It ran at its own doses, on flat faces, and is fitted to no case, but wasn't built blind to any. Growth counted, self-limited or not, at any temperature that the paper tried, unless one foreign solid stayed favoured. The figures are rev-vdW-DF2's. Its new cases are too few for a pass. Of 6 processes that grew the metal, it grew it in 3, but all of those are just old cases with one more dose. In 6 that grew an oxide or a nitride, it grew no metal, but nothing else either. For 7 precursors, its temperatures of decomposition were a mean 219 K from the published ones (42% of the absolute temperature; +162 K with its sign), or 120 K (23%; +40 K) if their carbon can become graphite, against 85 K for guessing their median. Many of the published ones are only upper bounds, and one is disputed. On the old cases, which are no test of the changes, it grew the metal in 19 of the 24 that did (RPBE in 4, and rev-vdW-DF2 in 2 if every adsorbate crowds every other), and wrongly in 3 of the 11 that didn't. It was off by 78 K (16%; +58 K) in 18 lowest reported temperatures of growth, against 47 K for guessing, and by 267 K (50%; +255 K) in 8 of decomposition, or 126 K (24%; +37 K) with graphite, against 86 K. Temperatures outside 50 to 650 °C count as those ends, and without graphite 9 of the 15 precursors didn't decompose below 650 °C. Most of the processes that grew the metal burn the ligands of Ru, Rh or Ir, and none confirms the model's growth from a chloride, or of a silicide or an aluminide. The model also missed our pass mark on published processes for Co, Cu, Ni, Pt, W and four nitrides, with no silicide or aluminide among them. They were listed beforehand, but the model was then changed after runs on closely related cycles, and a few weren't calculated. In rev-vdW-DF2 it grew the metal in 13 of 15 that did (7 if every adsorbate crowds every other, and 4 in RPBE), though two of those were only a Cu precursor's own decomposition. The count stayed at 13 until more of nitrogen's steps were added, which made it 14, but that came after these results had been seen, so the gain is no test. It grew the metal in just 2 of 12 more that had been set aside as poorer tests. It grew a conducting nitride in 2 of 10 that did, and only from 450 °C. Of 28 that gave an oxide, another nitride or nothing, it wrongly grew the conductor in 11 (4 with that crowding), and nothing in 14. With O₂ or O₃ as the only co-reactant, all 12 processes of Co, Cu, Ni and W really gave oxides, but it gave the metal in 7. It was off by a mean 122 K (23% of the absolute temperature; +89 K with its sign) in 11 lowest reported temperatures of growth, most of all on the nitrides, against 79 K for guessing their median. In 11 temperatures of decomposition, many only bounds and none on Cu or Ni, it was off by 264 K (51%; +264 K), or 135 K (26%; +84 K) with graphite, against 66 K. Those figures count as 650 °C the 2 that didn't grow below that, and the 7 that didn't decompose (1 with graphite)."], "members": [{"member": "Cu(P(CH3)3)(acac)", "note": "The precursor's carbon has no sink in the model's main runs, so any that stays shuts the face, and limits the growth by assumption. A lack of deposition by the precursor alone, or a window's upper end, is therefore no sign that it's stable. In the other limit, if its carbon can also become graphite with no barrier, which may be too easy, the precursor alone first goes on depositing at 50 °C in rev-vdW-DF2. Only bare C atoms and chains become graphite, so any other fragments can jam the face, and delay that by over 100 K.", "rev-vdW-DF2": 0.0, "r²SCAN+rVV10": 0.0, "optB88-vdW": 0.0, "RPBE": 0.0}, {"member": "Cu(acac)2", "note": "As the precursor lands, a ligand already lets go of much of its hold on the metal, so its binding includes that, and its first barriers aren't those of the whole molecule. Whether a search finds such a form is partly chance, and can make similar precursors' binding differ by over 2 eV. The precursor's carbon has no sink in the model's main runs, so any that stays shuts the face, and limits the growth by assumption. A lack of deposition by the precursor alone, or a window's upper end, is therefore no sign that it's stable. In the other limit, if its carbon can also become graphite with no barrier, which may be too easy, the precursor alone first goes on depositing at 450 °C in rev-vdW-DF2. Only bare C atoms and chains become graphite, so any other fragments can jam the face, and delay that by over 100 K.", "rev-vdW-DF2": 0.0, "r²SCAN+rVV10": 0.0, "optB88-vdW": 0.0, "RPBE": 0.0}, {"member": "Cu(dmap)2", "note": "Published ALD with this precursor runs at 80 to 175 °C, so any deposition by itself there, and the unlimited growth that follows from it, are probably false. As the precursor lands, a ligand already lets go of much of its hold on the metal, so its binding includes that, and its first barriers aren't those of the whole molecule. Whether a search finds such a form is partly chance, and can make similar precursors' binding differ by over 2 eV. The precursor's carbon has no sink in the model's main runs, so any that stays shuts the face, and limits the growth by assumption. A lack of deposition by the precursor alone, or a window's upper end, is therefore no sign that it's stable. In the other limit, if its carbon can also become graphite with no barrier, which may be too easy, the precursor alone first goes on depositing at 50 °C in rev-vdW-DF2. Only bare C atoms and chains become graphite, so any other fragments can jam the face, and delay that by over 100 K.", "rev-vdW-DF2": 0.0, "r²SCAN+rVV10": 0.0, "optB88-vdW": 0.0, "RPBE": 0.0}, {"member": "Cu(hfac)(cod)", "note": "As the precursor lands, a ligand already lets go of much of its hold on the metal, so its binding includes that, and its first barriers aren't those of the whole molecule. Whether a search finds such a form is partly chance, and can make similar precursors' binding differ by over 2 eV. The precursor's carbon has no sink in the model's main runs, so any that stays shuts the face, and limits the growth by assumption. A lack of deposition by the precursor alone, or a window's upper end, is therefore no sign that it's stable. In the other limit, if its carbon can also become graphite with no barrier, which may be too easy, the precursor alone first goes on depositing at 50 °C in rev-vdW-DF2. Only bare C atoms and chains become graphite, so any other fragments can jam the face, and delay that by over 100 K.", "rev-vdW-DF2": 0.0, "r²SCAN+rVV10": 0.0, "optB88-vdW": 0.0, "RPBE": 0.0}, {"member": "Cu(hfac)(vtms)", "note": "The precursor's carbon has no sink in the model's main runs, so any that stays shuts the face, and limits the growth by assumption. A lack of deposition by the precursor alone, or a window's upper end, is therefore no sign that it's stable. In the other limit, if its carbon can also become graphite with no barrier, which may be too easy, the precursor alone still stops up to 650 °C in rev-vdW-DF2. Other residues, or fragments that don't reach bare C, can still shut the face, so that is no sign of stability either.", "rev-vdW-DF2": 0.0, "r²SCAN+rVV10": 0.0, "optB88-vdW": 0.0, "RPBE": 0.0}, {"member": "Cu(hfac)2", "note": "As the precursor lands, a ligand already lets go of much of its hold on the metal, so its binding includes that, and its first barriers aren't those of the whole molecule. Whether a search finds such a form is partly chance, and can make similar precursors' binding differ by over 2 eV. The precursor's carbon has no sink in the model's main runs, so any that stays shuts the face, and limits the growth by assumption. A lack of deposition by the precursor alone, or a window's upper end, is therefore no sign that it's stable. In the other limit, if its carbon can also become graphite with no barrier, which may be too easy, the precursor alone still stops up to 650 °C in rev-vdW-DF2. Other residues, or fragments that don't reach bare C, can still shut the face, so that is no sign of stability either.", "rev-vdW-DF2": 0.0, "r²SCAN+rVV10": 0.0, "optB88-vdW": 0.0, "RPBE": 0.0}, {"member": "[Cu(Me-amd)]2", "note": "As the precursor lands, a ligand already lets go of much of its hold on the metal, so its binding includes that, and its first barriers aren't those of the whole molecule. Whether a search finds such a form is partly chance, and can make similar precursors' binding differ by over 2 eV. The precursor's carbon has no sink in the model's main runs, so any that stays shuts the face, and limits the growth by assumption. A lack of deposition by the precursor alone, or a window's upper end, is therefore no sign that it's stable. In the other limit, if its carbon can also become graphite with no barrier, which may be too easy, the precursor alone first goes on depositing at 125 °C in rev-vdW-DF2. Only bare C atoms and chains become graphite, so any other fragments can jam the face, and delay that by over 100 K.", "rev-vdW-DF2": 0.0, "r²SCAN+rVV10": 0.0, "optB88-vdW": 0.0, "RPBE": 0.0}, {"member": "[Cu(iPr-amd)]2", "note": "As the precursor lands, a ligand already lets go of much of its hold on the metal, so its binding includes that, and its first barriers aren't those of the whole molecule. Whether a search finds such a form is partly chance, and can make similar precursors' binding differ by over 2 eV. The precursor's carbon has no sink in the model's main runs, so any that stays shuts the face, and limits the growth by assumption. A lack of deposition by the precursor alone, or a window's upper end, is therefore no sign that it's stable. In the other limit, if its carbon can also become graphite with no barrier, which may be too easy, the precursor alone first goes on depositing at 50 °C in rev-vdW-DF2. Only bare C atoms and chains become graphite, so any other fragments can jam the face, and delay that by over 100 K.", "rev-vdW-DF2": 0.0, "r²SCAN+rVV10": 0.0, "optB88-vdW": 0.0, "RPBE": 0.0}, {"member": "[CuCl]3", "note": "For this halide the functionals may err downhill. rev-vdW-DF2's enthalpy of 1/4 [CuCl]4(g) → Cu(s) + 1/2 Cl2(g) at 25 °C is 0.72 eV, 28% under ωB97M-V's 1.00 (which uses the metal's measured sublimation), and optB88-vdW's is near it. So their growth, above all by the precursor alone, may be false or begin too cold. AlCl or AlCl3 leaves as fast as its vapour pressure in the model allows at 50 °C in rev-vdW-DF2; 50 to 100 °C in r²SCAN+rVV10; 175 °C in optB88-vdW. That rate is an upper bound, and the pressure can be several powers of ten off, so any etching, onset or end of growth there is unsure. In rev-vdW-DF2 CuCl's dose is over 10,000 times its vapour pressure at 50 °C, so it would probably just condense there. The model doesn't let it, so any growth there may be false. At 50 °C in r²SCAN+rVV10; 100 °C in optB88-vdW the cycles don't settle, but swing, and their mean is given. Such swings need the model's uniform layer, and may not be real.", "rev-vdW-DF2": 0.0, "r²SCAN+rVV10": 0.0, "optB88-vdW": 0.0, "RPBE": 0.0}, {"member": "[CuI]3", "note": "For this halide the functionals may err downhill. rev-vdW-DF2's enthalpy of 1/4 [CuI]4(g) → Cu(s) + 1/2 I2(g) at 25 °C is 0.16 eV, 62% under ωB97M-V's 0.42 (which uses the metal's measured sublimation), and optB88-vdW's is near it. So their growth, above all by the precursor alone, may be false or begin too cold. AlI3 leaves as fast as its vapour pressure in the model allows at 50 °C in r²SCAN+rVV10; 50 to 100 °C in optB88-vdW. That rate is an upper bound, and the pressure can be several powers of ten off, so any etching, onset or end of growth there is unsure. In rev-vdW-DF2 CuI's dose is over 10,000 times its vapour pressure at 50 to 175 °C, so it would probably just condense there. The model doesn't let it, so any growth there may be false.", "rev-vdW-DF2": 0.0, "r²SCAN+rVV10": 0.0, "optB88-vdW": 0.0, "RPBE": 0.0}], "agreement": {"margin": 25.0, "all methods but RPBE": {"on_each_member's_sign": {"agree": 0, "disagree": 0, "too_close_to_tell": 10}, "on_each_pair's_order": {"agree": 0, "disagree": 0, "too_close_to_tell": 45}}, "all methods": {"on_each_member's_sign": {"agree": 0, "disagree": 0, "too_close_to_tell": 10}, "on_each_pair's_order": {"agree": 0, "disagree": 0, "too_close_to_tell": 45}}, "r²SCAN+rVV10 against rev-vdW-DF2": {"on_each_member's_sign": {"agree": 0, "disagree": 0, "too_close_to_tell": 10}, "on_each_pair's_order": {"agree": 0, "disagree": 0, "too_close_to_tell": 45}, "mean_difference": 0.0, "mean_absolute_difference_as_percent_of_the_mean_size": null, "mean_absolute_difference_in_changes_between_members_as_percent_of_their_mean_size": null}, "optB88-vdW against rev-vdW-DF2": {"on_each_member's_sign": {"agree": 0, "disagree": 0, "too_close_to_tell": 10}, "on_each_pair's_order": {"agree": 0, "disagree": 0, "too_close_to_tell": 45}, "mean_difference": 0.0, "mean_absolute_difference_as_percent_of_the_mean_size": null, "mean_absolute_difference_in_changes_between_members_as_percent_of_their_mean_size": null}, "RPBE against rev-vdW-DF2": {"on_each_member's_sign": {"agree": 0, "disagree": 0, "too_close_to_tell": 10}, "on_each_pair's_order": {"agree": 0, "disagree": 0, "too_close_to_tell": 45}, "mean_difference": 0.0, "mean_absolute_difference_as_percent_of_the_mean_size": null, "mean_absolute_difference_in_changes_between_members_as_percent_of_their_mean_size": null}}}]}